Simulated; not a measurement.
{"property": "nucleation of a metal on a surface: a small cluster, flat against heaped", "metal": "Mn", "atoms": 4, "substrate": "W(110)", "series": ["Mn clusters on W(110), by the number of atoms", "Clusters of 4 atoms on W(110), by the metal", "Clusters of 4 Mn atoms, by the substrate"], "slab": "The slab was cut from the bulk crystal, and its lowest 48 atoms are held. Its cell has 96 atoms.", "method": "Plane-wave PAW DFT, with a dipole correction, a 3×3 k-mesh and 0.15 eV of Gaussian smearing, from which the energies are extrapolated to none. r²SCAN+rVV10 (cutoff 510 eV) chose the structures. RPBE (420 eV) and PBEsol (420 eV) relaxed those again wherever they give a value, with no wider search. Each of these has its own lattice constant. In the DFT code each final energy had a search for lower electronic states with collinear spins, which doesn't try every magnetic order. There is no spin–orbit, zero-point or thermal term, and no vibrations were calculated. The free atom is in each method's lowest state, which needn't be the real atom's.", "search": "The learned potentials PET-MAD-S v1.6.0 and PET-OMat-S v1.0.0 (with D3) relaxed 200 random, grown and altered starts, and any that split or came within 4.3 Å of its periodic image was dropped. r²SCAN+rVV10 at 450 eV on a 2×2 k-mesh shifted off Γ began to relax 13 of their low structures, and went on with 6, of which 3 had the full settings. A potential also chose some of the relaxations' steps, but every structure here ends on DFT's own forces (at most 0.06 eV/Å, or 0.08 in the other relaxed methods).", "definitions": "A cluster is heaped if an atom sits on top of others, or stands over 1.2 Å above one and clearly further from the slab, so an upright one counts. Any other is called flat, and can be tilted, puckered or even three-dimensional. Either may be a saddle. One under which a bond of the slab has parted counts apart, as reacted. Reactions, alloying and defects weren't searched for. But for their difference, the energies are of the lower of flat and heaped, and a positive binding is a gain.", "known_errors": "This method missed our own marks against measurements. In r²SCAN+rVV10, dimers' binding on metals had a median error of 47% (0.09 eV; always guessing the measured median gives 34%), too strong in 6 of 14, with the right sign in 10 of 11 changes over 0.1 eV. Lone atoms' binding, nearly all on metals, had a median error of 26% (0.53 eV; always guessing the measured median gives 15%), too strong in 21 of 26, with the right sign in 48 of 62 changes over 0.1 eV. Whether the flat cluster of six is the lower gave the observed wetting in 50 of 59 pairs, and wrongly said 'wets' in 9 and 'does not wet' in 0, while guessing that metals alone are wetted gets 50. No nitride, silica or passivated face was among these. A search of twice the effort from another seed, on 25 random pairs of this sort, ended over 0.1 eV lower for 8 of 129 structures and as much higher for 1 (by at most 1.2 eV, or 11% of that one's binding against free atoms). It found 6 forms that the first hadn't, and missed 3. With a denser mesh (and a metal one layer thicker) or a wider sheet, the binding per atom of 12 clusters of four against free atoms moved by at most 0.09 eV (2%). Heaped less flat moved by at most 0.11 eV (10% of its mean size), but for one case whose new search missed the lowest heap, by 2.0 eV.", "energies_eV": {"heaped less flat, for the whole cluster (positive if flat is lower)": {"r²SCAN+rVV10": 1.79, "RPBE": 1.4, "PBEsol": 1.41}, "binding per atom, against lone adatoms": {"r²SCAN+rVV10": 0.19, "RPBE": 0.18, "PBEsol": 0.27}, "binding of the last atom, against a lone adatom": {"r²SCAN+rVV10": 0.32, "RPBE": 0.27, "PBEsol": 0.33}, "binding per atom, against free atoms": {"r²SCAN+rVV10": 3.7, "RPBE": 3.23, "PBEsol": 4.18}, "binding against two clusters, of 2 and 2 atoms": {"r²SCAN+rVV10": 0.45, "RPBE": 0.34, "PBEsol": 0.41}}, "agreement_on_the_sign": {"heaped less flat, for the whole cluster (positive if flat is lower)": "all 3 methods agree", "binding per atom, against lone adatoms": "all 3 methods agree"}, "changes_of_form": ["The methods' values for the heaped cluster are of unlike magnetic states, whose atoms' moments sum to 7.9 μB in r²SCAN+rVV10, 6.1 μB in RPBE and 3.8 μB in PBEsol."], "structures_in_r²SCAN+rVV10": {"surface_cell_ang": [[10.95, -7.74], [7.3, 10.33]], "flat": {"shape": "planar", "raised_atoms": 0, "distances_between_neighbours_ang": [2.77, 2.77, 2.77, 3.04, 3.04], "each_atom's_nearest_in_the_slab_ang": ["W 2.58, W 2.70", "W 2.56, W 2.66", "W 2.58, W 2.70", "W 2.56, W 2.66"], "heights_over_the_clean_slab's_highest_atom_but_H_ang": [2.12, 2.08, 2.12, 2.08], "largest_move_of_a_slab_atom_but_H_ang": 0.07, "bader_charge_e": 0.91, "atoms'_Hirshfeld_moments_muB": [4.2, -4.3, -4.2, 4.3], "moment_of_the_cell_muB": 0.0, "work_function_eV": 4.32, "binding_within_the_cluster_lifted_off_and_frozen_eV": 3.22, "binding_of_that_frozen_cluster_to_the_slab_eV": 11.6, "distance_to_its_periodic_image_ang": 8.3, "atoms_from_its_middle_ang": ["Mn 1.38 -0.11 0.02", "Mn 0.48 2.51 -0.02", "Mn -1.38 0.11 0.02", "Mn -0.48 -2.51 -0.02"], "nearest_slab_atoms_ang": ["W -0.46 1.30 -2.07", "W 0.46 -1.30 -2.07", "W -1.39 -3.91 -2.09", "W 1.39 3.91 -2.09", "W -2.32 -1.33 -2.05", "W 2.32 1.33 -2.05", "W 3.21 -1.27 -2.06", "W -3.21 1.27 -2.07", "W 1.36 -3.89 -2.07", "W -1.36 3.89 -2.07"]}, "heaped": {"shape": "three-dimensional", "raised_atoms": 1, "distances_between_neighbours_ang": [2.65, 2.67, 2.67, 2.81, 2.81, 3.18], "each_atom's_nearest_in_the_slab_ang": ["W 2.60, W 2.64, W 2.95", "W 4.16", "W 2.60, W 2.64, W 2.95", "W 2.61, W 2.61, W 2.90"], "heights_over_the_clean_slab's_highest_atom_but_H_ang": [2.07, 4.12, 2.07, 2.08], "largest_move_of_a_slab_atom_but_H_ang": 0.08, "bader_charge_e": 0.68, "atoms'_Hirshfeld_moments_muB": [4.1, -4.4, 4.1, 4.1], "moment_of_the_cell_muB": 6.9, "work_function_eV": 4.1, "binding_within_the_cluster_lifted_off_and_frozen_eV": 4.06, "binding_of_that_frozen_cluster_to_the_slab_eV": 8.96, "distance_to_its_periodic_image_ang": 9.5, "atoms_from_its_middle_ang": ["Mn 1.52 0.87 -0.52", "Mn 0.09 -0.06 1.54", "Mn -0.32 -1.72 -0.52", "Mn -1.29 0.91 -0.51"], "nearest_slab_atoms_ang": ["W 0.66 -0.47 -2.57", "W -2.11 -0.52 -2.53", "W -0.21 2.16 -2.53", "W 2.52 2.15 -2.59", "W -1.19 -3.10 -2.59", "W -2.97 2.10 -2.54", "W 1.55 -3.05 -2.55", "W 3.39 -0.45 -2.55"]}}, "lone_adatom": {"binding_against_the_free_atom_eV": {"r²SCAN+rVV10": 3.51, "RPBE": 3.05, "PBEsol": 3.91}, "in_r²SCAN+rVV10": {"each_atom's_nearest_in_the_slab_ang": ["W 2.60, W 2.60, W 2.99"], "heights_over_the_clean_slab's_highest_atom_but_H_ang": [2.05], "largest_move_of_a_slab_atom_but_H_ang": 0.05, "bader_charge_e": 0.31, "atoms'_Hirshfeld_moments_muB": [4.3], "moment_of_the_cell_muB": 3.8, "work_function_eV": 4.63}}, "free_atom's_unpaired_electrons": {"r²SCAN+rVV10": 5.0, "RPBE": 5.0, "PBEsol": 5.0}, "clean_slab_in_r²SCAN+rVV10": {"work_function_eV": 4.98}, "other_runs": "Those of the lone adatom, the clean slab and the other references are in this pair's record of two atoms, and each smaller cluster's in its own.", "run_times": ["search for a cluster's structures on the learned potential PET-MAD-S v1.6.0 (100 atoms): 492 s on 8 vCPUs (AMD EPYC).", "search for a cluster's structures on the learned potential PET-OMat-S v1.0.0 (100 atoms): 477 s on 8 vCPUs (AMD EPYC).", "r²SCAN+rVV10 points of a first look at a cluster (first steps chosen on PET-MAD-S v1.6.0, corrected to them), in the DFT code, 7 runs (100 atoms): 373 to 1,675 s each on 16 vCPUs (AMD EPYC, Intel Xeon, Intel Xeon 6975P-C, Intel Xeon Platinum 8488C).", "r²SCAN+rVV10 points of a first look at a cluster (first steps chosen on PET-OMat-S v1.0.0, corrected to them), in the DFT code, 6 runs (100 atoms): 514 to 850 s each on 16 vCPUs (AMD EPYC, AMD EPYC 9755, Intel Xeon).", "r²SCAN+rVV10 points that relax a cluster (first steps chosen on PET-OMat-S v1.0.0, corrected to them), in the DFT code, 2 runs (100 atoms): 827 to 1,375 s each on 16 vCPUs (Intel Xeon).", "r²SCAN+rVV10 points that relax a cluster (first steps chosen on PET-MAD-S v1.6.0, corrected to them), in the DFT code, 4 runs (100 atoms): 657 to 1,430 s each on 16 vCPUs (AMD EPYC, Intel Xeon, Intel Xeon 6975P-C).", "r²SCAN+rVV10 points that relax a cluster, with the search for lower states (first steps chosen on PET-OMat-S v1.0.0, corrected to them), in the DFT code, 2 runs (100 atoms): 3,042 to 3,313 s each on 32 vCPUs (AMD EPYC 9755).", "r²SCAN+rVV10 points that relax a cluster, with the search for lower states (first steps chosen on PET-MAD-S v1.6.0, corrected to them), in the DFT code (100 atoms): 3,180 s on 32 vCPUs (AMD EPYC 9755).", "RPBE points that relax a cluster, with the search for lower states (first steps chosen on PET-OMat-S v1.0.0, corrected to them), in the DFT code (100 atoms): 2,860 s on 32 vCPUs (AMD EPYC 9755).", "PBEsol points that relax a cluster, with the search for lower states (first steps chosen on PET-OMat-S v1.0.0, corrected to them), in the DFT code (100 atoms): 1,234 s on 32 vCPUs (Intel Xeon).", "r²SCAN+rVV10 single points of a cluster lifted off its slab, with the search for lower states, in the DFT code, 2 runs (4 atoms): 259 to 652 s each on 8 vCPUs (Intel Xeon).", "RPBE points that relax a cluster, with the search for lower states (first steps chosen on PET-MAD-S v1.6.0, corrected to them), in the DFT code (100 atoms): 1,760 s on 32 vCPUs (AMD EPYC 9755).", "PBEsol points that relax a cluster, with the search for lower states (first steps chosen on PET-MAD-S v1.6.0, corrected to them), in the DFT code (100 atoms): 2,258 s on 32 vCPUs (AMD EPYC 9755)."]}